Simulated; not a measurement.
{"subject": "Diffusion of O along the Σ27 (115)[1-10] symmetric tilt boundary of Cu (fcc)", "series": ["Solutes and the host's own atoms diffusing along the Σ27 (115)[1-10] symmetric tilt boundary of Cu (fcc), in which the moving element changes", "Diffusion of O along grain boundaries of Cu (fcc), in which the boundary changes", "Diffusion of O along the Σ27 (115)[1-10] symmetric tilt boundary of metals, in which the host changes"], "method": "Plane-wave PAW r²SCAN, at a cutoff of 540 eV, with no spin–orbit coupling, zero-point energy, tunnelling or entropy. The periodic cell has 216 sites and one defect, 7.6 Å from its images. Its size is fixed, as are the atoms at its second boundary, 12.5 Å away. The perfect crystal's cell has 108 sites, and meshes that are about as dense. A learned potential proposed the defect's forms and the hops between them, some of several atoms at once, within about 4.5 Å of the boundary. An optimiser of ours then relaxed on r²SCAN's forces the forms that might be lowest, and the forms and saddles of the lowest routes, aiming at 0.03 eV/Å, on 3 k-points and with a Gaussian smearing of 0.25 eV. Those runs had no spin. Hops in which atoms pass from site to site in a ring round the cell were left out. Each relaxed hop was traced from end to end, in steps that move no atom by more than about 1 Å, so a short one may have no points but its ends and its top. No frequencies were calculated. Each energy is a single point on 24 k-points, with a search for lower electronic states, extrapolated from a smearing of 0.15 eV. There the program solves a few k-points and interpolates to the rest, and the search's trials take a coarser mesh. The other methods are such single points on r²SCAN's deciding structures, on 24 k-points, scaled to their own volume of Cu: PBEsol (510 eV, lengths × 0.9964) and RPBE (510 eV, lengths × 1.0269). Lengths, charges and moments are r²SCAN's. A route is a chain of hops that carries O on without end, at least partly along the named direction, and its migration barrier is its highest point over that defect's lowest form. Each activation energy counts from the lowest state in its own cell, so where the boundary binds the mover it can have a higher one than the crystal and still carry more. An activation energy adds the cost of forming that defect from the lowest state of O in the same cell, with the host's atoms taken from or given to the perfect crystal. O was made to travel only as an interstitial.", "known_errors": "In random cases without a gap, a second search, twice as hard and on another potential, changed the easiest direction's value by 0.03 eV on average (2% of the mean value), and by over 0.1 eV in 4 of 32, and the other direction's by 0.02 eV on average (1% of the mean value), and by over 0.1 eV in 3 of 32. In tests, mostly of metals' grain boundaries, a new search in a cell of about twice the area changed the easiest direction's value by 0.15 eV on average (8% of the mean value), and by over 0.1 eV in 7 of 12, and the other direction's by 0.13 eV on average (6% of the mean value), and by over 0.1 eV in 3 of 11. One ordered boundary or interface at 0 K isn't a real one, which is more disordered and has many routes.", "lab_check": "This sort missed its lab check, of activation energies in metals. Differences between guests in one metal were off by 0.41 eV, or 148% of their measured size. Differences between metals' self-diffusion were off by 0.50 eV, or 54% of their measured size. Most guests' measurements are of the triple product, which includes segregation, and were compared with the route's top over the guest in the perfect crystal. The median of three of our higher-energy boundaries stood for a polycrystal. Each was taken in its easiest direction, though a real polycrystal needs the harder ones too.", "clean_boundary": {"method": "r²SCAN", "crystal": "fcc", "sigma": 27, "disorientation_deg": 31.59, "energy_J_m2": 0.767, "excess_volume_A": 0.1, "work_of_separation_J_m2": 3.08, "roomiest_hole_radius_A": 1.9, "roomiest_hole_radius_in_the_bulk_A": 1.79, "repeat_in_coincidence_cells": 2, "found_by": "A search of 4,129 trials on interatomic potentials, ranked by the learned PET-MAD, varied the grains' slide, the boundary's number of atoms and its repeat, at the crystal's composition. r²SCAN relaxed the lowest candidates, and this is the lowest of those that ended soundly, or the simplest that ties with it. Another form lies within 3% of its energy."}, "in_the_perfect_crystal": [{"defect": "O on a site", "searched": {"PET-MAD": {"starts": 5, "forms": 1}, "r²SCAN": {"forms": 1}}, "forms": [{"form": "A", "O": {"neighbours_A": {"Cu": [2.0, 2.0, 2.0, 2.0]}, "next_atom_beyond_those_A": 2.66, "Voronoi_volume_A3": 10.8, "from_the_nearest_Cu_site_A": 0.98, "Bader_charge_e": -1.06}, "over_the_lowest_form_eV": {"r²SCAN": 0.0}}], "lowest_form_over_the_lowest_state_of_O_here_eV": {"r²SCAN": 0.28, "PBEsol": 0.25, "RPBE": 0.21}}, {"defect": "O as an interstitial", "searched": {"PET-MAD": {"starts": 23, "forms": 2, "paths": 8}, "r²SCAN": {"forms": 2, "paths": 1}}, "forms": [{"form": "A", "O": {"neighbours_A": {"Cu": [1.96, 1.96, 1.96, 1.97, 1.97, 1.97]}, "next_atom_beyond_those_A": 3.13, "Voronoi_volume_A3": 7.6, "Bader_charge_e": -1.17}, "over_the_lowest_form_eV": {"r²SCAN": 0.0}}, {"form": "B", "O": {"neighbours_A": {"Cu": [1.85, 1.85, 1.85, 1.85]}, "next_atom_beyond_those_A": 2.99, "Voronoi_volume_A3": 9.1, "Bader_charge_e": -1.09}, "over_the_lowest_form_eV": {"r²SCAN": 0.46}}], "lowest_form_over_the_lowest_state_of_O_here_eV": {"r²SCAN": 0.0, "PBEsol": 0.0, "RPBE": 0.0}, "main_hops": [{"hop": 1, "between_forms": ["A", "B"], "atoms_that_move_A": [["O", 1.54]], "O_at_the_top": {"neighbours_A": {"Cu": [1.84, 1.84, 1.85, 2.1]}, "next_atom_beyond_those_A": 2.49, "Voronoi_volume_A3": 8.6, "Bader_charge_e": -1.1}, "top_over_its_two_ends_eV": {"r²SCAN": [0.59, 0.14]}, "top_over_the_lowest_form_eV": {"r²SCAN": 0.59}}], "lowest_route_in_any_direction": {"hops_in_a_repeat": 2, "repeat_A": 2.53, "highest_hop": 1, "migration_barrier_eV": {"r²SCAN": 0.59, "PBEsol": 0.57, "RPBE": 0.47}}}], "at_the_boundary": [{"defect": "O on a site", "searched": {"PET-MAD": {"starts": 29, "forms": 14}, "r²SCAN": {"forms": 4}}, "forms": [{"form": "A", "O": {"height_A": 1.74, "neighbours_A": {"Cu": [1.99, 1.99, 1.99, 2.0, 2.01]}, "next_atom_beyond_those_A": 2.98, "Voronoi_volume_A3": 10.6, "from_the_nearest_Cu_site_A": 1.56, "Bader_charge_e": -1.11}, "over_the_lowest_form_eV": {"r²SCAN": 0.0}}, {"form": "B", "O": {"height_A": 1.33, "neighbours_A": {"Cu": [1.98, 2.06, 2.07, 2.07, 2.08]}, "next_atom_beyond_those_A": 2.82, "Voronoi_volume_A3": 10.7, "from_the_nearest_Cu_site_A": 1.12, "Bader_charge_e": -1.09}, "over_the_lowest_form_eV": {"r²SCAN": 0.11}}], "lowest_form_over_the_lowest_state_of_O_here_eV": {"r²SCAN": 0.52, "PBEsol": 0.58, "RPBE": 0.42}}, {"defect": "O as an interstitial", "searched": {"PET-MAD": {"starts": 95, "forms": 31, "paths": 222}, "r²SCAN": {"forms": 7, "paths": 6, "further_tops_looked_at": 6}}, "forms": [{"form": "A", "O": {"height_A": 1.74, "neighbours_A": {"Cu": [1.97, 1.97, 2.0, 2.0, 2.09, 2.1]}, "next_atom_beyond_those_A": 3.07, "Voronoi_volume_A3": 8.4, "Bader_charge_e": -1.15}, "over_the_lowest_form_eV": {"r²SCAN": 0.0}}, {"form": "B", "O": {"height_A": 0.15, "neighbours_A": {"Cu": [1.93, 1.95, 1.96, 1.96, 1.97]}, "next_atom_beyond_those_A": 3.07, "Voronoi_volume_A3": 9.2, "Bader_charge_e": -1.11}, "over_the_lowest_form_eV": {"r²SCAN": 0.27}}, {"form": "C", "O": {"height_A": 1.62, "neighbours_A": {"Cu": [1.92, 1.94, 1.94, 2.04, 2.08]}, "next_atom_beyond_those_A": 3.06, "Voronoi_volume_A3": 9.5, "Bader_charge_e": -1.11}, "over_the_lowest_form_eV": {"r²SCAN": 0.3}}, {"form": "D", "O": {"height_A": 0.79, "neighbours_A": {"Cu": [1.93, 1.94, 2.01, 2.01, 2.08, 2.09]}, "next_atom_beyond_those_A": 3.0, "Voronoi_volume_A3": 8.2, "Bader_charge_e": -1.15}, "over_the_lowest_form_eV": {"r²SCAN": 0.53}}, {"form": "E", "O": {"height_A": 2.62, "neighbours_A": {"Cu": [2.0, 2.0, 2.01, 2.01, 2.1, 2.11, 2.31]}, "next_atom_beyond_those_A": 2.56, "Voronoi_volume_A3": 7.8, "Bader_charge_e": -1.14}, "over_the_lowest_form_eV": {"r²SCAN": 0.54}}, {"form": "F", "O": {"height_A": 0.88, "neighbours_A": {"Cu": [1.94, 1.95, 1.97, 1.97, 2.01, 2.01]}, "next_atom_beyond_those_A": 3.01, "Voronoi_volume_A3": 7.8, "Bader_charge_e": -1.15}, "over_the_lowest_form_eV": {"r²SCAN": 0.7}}, {"form": "G", "O": {"height_A": 1.22, "neighbours_A": {"Cu": [1.9, 1.92, 1.93, 2.03, 2.04]}, "next_atom_beyond_those_A": 2.88, "Voronoi_volume_A3": 9.0, "Bader_charge_e": -1.1}, "over_the_lowest_form_eV": {"r²SCAN": 0.71}}], "lowest_form_over_the_lowest_state_of_O_here_eV": {"r²SCAN": 0.0, "PBEsol": 0.0, "RPBE": 0.0}, "main_hops": [{"hop": 1, "between_forms": ["A", "C"], "atoms_that_move_A": [["O", 1.63]], "O_at_the_top": {"height_A": 1.55, "neighbours_A": {"Cu": [1.9, 1.92, 1.92, 2.0]}, "next_atom_beyond_those_A": 2.44, "Voronoi_volume_A3": 9.1, "Bader_charge_e": -1.11}, "top_over_its_two_ends_eV": {"r²SCAN": [0.39, 0.09]}, "top_over_the_lowest_form_eV": {"r²SCAN": 0.39}}, {"hop": 2, "between_forms": ["E", "F"], "atoms_that_move_A": [["O", 3.1]], "O_at_the_top": {"height_A": 1.28, "neighbours_A": {"Cu": [1.88, 1.91, 1.97]}, "next_atom_beyond_those_A": 2.19, "Voronoi_volume_A3": 8.8, "Bader_charge_e": -1.12}, "top": "A saddle that converged only to 0.11 eV/Å.", "top_over_its_two_ends_eV": {"r²SCAN": [0.6, 0.44]}, "top_over_the_lowest_form_eV": {"r²SCAN": 1.14}}, {"hop": 3, "between_forms": ["D", "F"], "atoms_that_move_A": [["O", 1.98]], "O_at_the_top": {"height_A": 0.15, "neighbours_A": {"Cu": [1.86, 1.87, 1.87]}, "next_atom_beyond_those_A": 2.25, "Voronoi_volume_A3": 8.9, "Bader_charge_e": -1.09}, "top_over_its_two_ends_eV": {"r²SCAN": [0.62, 0.45]}, "top_over_the_lowest_form_eV": {"r²SCAN": 1.15}}, {"hop": 4, "between_forms": ["E", "B"], "atoms_that_move_A": [["O", 2.93]], "O_at_the_top": {"height_A": 1.27, "neighbours_A": {"Cu": [1.83, 1.84, 2.05, 2.05, 2.17]}, "next_atom_beyond_those_A": 2.75, "Voronoi_volume_A3": 9.2, "Bader_charge_e": -1.12}, "top_over_its_two_ends_eV": {"r²SCAN": [0.61, 0.88]}, "top_over_the_lowest_form_eV": {"r²SCAN": 1.15}}, {"hop": 5, "between_forms": ["G", "B"], "atoms_that_move_A": [["O", 1.75], ["Cu", 1.0], ["Cu", 0.98]], "O_at_the_top": {"height_A": 1.91, "neighbours_A": {"Cu": [1.83, 1.87, 1.88, 1.93]}, "next_atom_beyond_those_A": 2.32, "Voronoi_volume_A3": 8.9, "Bader_charge_e": -1.12}, "top_over_its_two_ends_eV": {"r²SCAN": [0.57, 1.0]}, "top_over_the_lowest_form_eV": {"r²SCAN": 1.27}}], "lowest_route_along_[1-10]": {"hops_in_a_repeat": 2, "repeat_A": {"[1-10]": 2.53, "[55-2]": 0.0}, "highest_hop": 1, "migration_barrier_eV": {"r²SCAN": 0.39, "PBEsol": 0.37, "RPBE": 0.29}}, "lowest_route_along_[55-2]": {"hops_in_a_repeat": 10, "repeat_A": {"[1-10]": 5.06, "[55-2]": 13.14}, "highest_hop": 5, "migration_barrier_eV": {"r²SCAN": 1.27, "PBEsol": 1.31, "RPBE": 1.06}}}], "result": {"in the perfect crystal": {"carried_in_r²SCAN_by": "O as an interstitial", "activation_energy_eV": {"r²SCAN": 0.59, "PBEsol": 0.57, "RPBE": 0.47}}, "along [1-10]": {"carried_in_r²SCAN_by": "O as an interstitial", "activation_energy_eV": {"r²SCAN": 0.39, "PBEsol": 0.37, "RPBE": 0.29}}, "along [55-2]": {"carried_in_r²SCAN_by": "O as an interstitial", "activation_energy_eV": {"r²SCAN": 1.27, "PBEsol": 1.31, "RPBE": 1.06}}, "segregation_energy_eV_negative_if_bound": {"r²SCAN": -0.79, "PBEsol": -0.8, "RPBE": -0.66}, "easiest_top_over_the_lowest_state_in_the_perfect_crystal_eV": {"r²SCAN": -0.4, "PBEsol": -0.43, "RPBE": -0.38}, "easiest_direction_less_the_perfect_crystal_eV": {"r²SCAN": -0.21, "PBEsol": -0.2, "RPBE": -0.18}, "agreement": "The methods agree on the sign. In r²SCAN, PBEsol and RPBE the activation energy is lower along the boundary. They span 0.03 eV, or 14% of the largest.", "with_the_segregation_energy_counted": {"about": "That difference plus the segregation energy is the change in the activation energy of the flux of O, while it's dilute and in equilibrium with the perfect crystal. A strongly bound one soon fills its sites, and then gains less.", "easiest_direction_less_the_perfect_crystal_eV": {"r²SCAN": -1.0, "PBEsol": -1.0, "RPBE": -0.84}, "agreement": "The methods agree on the sign. In r²SCAN, PBEsol and RPBE that flux has a lower activation energy along the boundary. They span 0.16 eV, or 16% of the largest."}, "log10_rates": {"about": "The common logarithm of (kT/h) exp(−E/kT), per second, with that activation energy as E. The prefactor is assumed, and entropies and correlation are left out, so it may be off by a few powers of ten.", "at_100_C": {"easiest direction": {"r²SCAN": 7.6, "PBEsol": 7.9, "RPBE": 9.0, "spread": 1.4}, "perfect crystal": {"r²SCAN": 4.9, "PBEsol": 5.2, "RPBE": 6.5, "spread": 1.6}}, "at_400_C": {"easiest direction": {"r²SCAN": 10.2, "PBEsol": 10.4, "RPBE": 11.0, "spread": 0.8}, "perfect crystal": {"r²SCAN": 8.7, "PBEsol": 8.9, "RPBE": 9.6, "spread": 0.9}}}}, "structures": {"of": "O as an interstitial, at the boundary, relaxed in r²SCAN", "cell_A": [[7.5851, 0.0, 0.0], [0.0, 13.1378, 0.0], [0.0, 0.0, 24.9664]], "boundary_at_z_A": 12.48, "symbols": "Cu Cu Cu Cu Cu Cu Cu Cu Cu Cu Cu Cu Cu Cu Cu Cu Cu Cu Cu Cu Cu Cu Cu Cu Cu Cu Cu Cu Cu Cu Cu Cu Cu Cu Cu Cu Cu Cu Cu Cu Cu Cu Cu Cu Cu Cu Cu Cu Cu Cu Cu Cu Cu Cu Cu Cu Cu Cu Cu Cu Cu Cu Cu Cu Cu Cu Cu Cu Cu Cu Cu Cu Cu Cu Cu Cu Cu Cu Cu Cu Cu Cu Cu Cu Cu Cu Cu Cu Cu Cu Cu Cu Cu Cu Cu Cu Cu Cu Cu Cu Cu Cu Cu Cu Cu Cu Cu Cu Cu Cu Cu Cu Cu Cu Cu Cu Cu Cu Cu Cu Cu Cu Cu Cu Cu Cu Cu Cu Cu Cu Cu Cu Cu Cu Cu Cu Cu Cu Cu Cu Cu Cu Cu Cu Cu Cu Cu Cu Cu Cu Cu Cu Cu Cu Cu Cu Cu Cu Cu Cu Cu Cu Cu Cu Cu Cu Cu Cu Cu Cu Cu Cu Cu Cu Cu Cu Cu Cu Cu Cu Cu Cu Cu Cu Cu Cu Cu Cu Cu Cu Cu Cu Cu Cu Cu Cu Cu Cu Cu Cu Cu Cu Cu Cu Cu Cu Cu Cu Cu Cu Cu Cu Cu Cu Cu Cu O", "lowest_form_A": [[0.0, 7.56, 0.28], [1.26, 2.94, 0.72], [0.0, 10.71, 0.96], [1.26, 5.5, 1.0], [1.26, 12.79, 1.4], [1.26, 6.22, 23.57], [1.26, 12.07, 23.96], [0.0, 4.14, 24.01], [1.26, 9.51, 24.25], [0.0, 0.99, 24.68], [2.53, 7.56, 0.28], [3.79, 2.94, 0.72], [2.53, 10.71, 0.96], [3.79, 5.5, 1.0], [3.79, 12.79, 1.4], [3.79, 6.22, 23.57], [3.79, 12.07, 23.96], [2.53, 4.14, 24.01], [3.79, 9.51, 24.25], [2.53, 0.99, 24.68], [5.06, 7.56, 0.28], [6.32, 2.94, 0.72], [5.06, 10.71, 0.96], [6.32, 5.5, 1.0], [6.32, 12.79, 1.4], [6.32, 6.22, 23.57], [6.32, 12.07, 23.96], [5.06, 4.14, 24.01], [6.32, 9.51, 24.25], [5.06, 0.99, 24.68], [1.26, 8.72, 2.03], [0.0, 1.59, 2.28], [0.0, 4.09, 2.63], [-0.0, 6.68, 3.0], [1.27, 10.97, 3.08], [1.26, 0.12, 3.81], [-0.0, 9.14, 4.17], [1.26, 2.54, 4.22], [1.26, 4.98, 4.59], [0.0, 11.61, 5.14], [1.26, 7.34, 5.24], [-0.0, 0.89, 5.79], [1.26, 9.85, 6.25], [-0.0, 3.29, 6.22], [-0.01, 5.67, 6.66], [1.26, 12.35, 7.21], [-0.01, 8.08, 7.33], [1.26, 1.6, 7.85], [1.25, 4.03, 8.22], [-0.01, 10.55, 8.33], [1.25, 6.44, 8.66], [1.25, 8.72, 9.43], [0.09, 13.05, 9.31], [-0.01, 2.49, 9.83], [-0.01, 4.97, 10.17], [1.27, 10.94, 10.5], [1.26, 6.87, 11.1], [1.28, 1.12, 11.51], [-0.01, 8.9, 11.59], [1.24, 3.63, 11.75], [0.02, 12.16, 12.29], [-0.0, 5.57, 12.8], [1.25, 10.2, 13.21], [-0.02, 2.54, 13.51], [1.26, 7.62, 13.52], [1.25, 0.42, 13.9], [1.25, 4.49, 14.6], [-0.02, 11.58, 14.78], [-0.01, 9.07, 15.14], [-0.01, 6.51, 15.54], [1.25, 2.21, 15.62], [1.25, 13.04, 16.32], [-0.01, 4.03, 16.72], [1.25, 10.63, 16.73], [1.26, 8.2, 17.11], [-0.01, 1.53, 17.68], [1.26, 5.84, 17.75], [-0.01, 12.26, 18.32], [1.26, 3.29, 18.76], [-0.01, 9.88, 18.74], [-0.0, 7.49, 19.17], [1.25, 0.77, 19.75], [-0.0, 5.07, 19.81], [1.26, 11.55, 20.38], [1.26, 9.12, 20.74], [-0.0, 2.57, 20.82], [1.27, 6.71, 21.16], [1.26, 4.41, 21.88], [-0.0, 0.11, 21.98], [-0.0, 10.66, 22.34], [0.0, 8.16, 22.68], [1.26, 2.15, 22.94], [3.79, 8.72, 2.03], [2.53, 1.59, 2.28], [2.53, 4.09, 2.63], [2.52, 6.68, 3.0], [3.79, 10.96, 3.08], [3.79, 0.12, 3.81], [2.52, 9.14, 4.17], [3.79, 2.54, 4.22], [3.79, 4.98, 4.59], [2.53, 11.61, 5.15], [3.78, 7.34, 5.24], [2.52, 0.89, 5.79], [3.78, 9.85, 6.25], [2.52, 3.28, 6.22], [2.52, 5.67, 6.66], [3.78, 12.35, 7.21], [2.52, 8.09, 7.33], [3.78, 1.6, 7.85], [3.78, 4.03, 8.22], [2.52, 10.56, 8.34], [3.78, 6.44, 8.66], [3.78, 8.72, 9.43], [2.52, 13.01, 9.51], [2.52, 2.47, 9.82], [2.51, 4.96, 10.17], [3.77, 10.94, 10.51], [3.77, 6.87, 11.1], [3.76, 1.12, 11.51], [2.51, 8.94, 11.58], [3.78, 3.63, 11.75], [2.52, 12.19, 12.22], [2.51, 5.55, 12.79], [3.78, 10.2, 13.21], [2.51, 2.52, 13.49], [3.78, 7.63, 13.52], [3.78, 0.42, 13.9], [3.78, 4.49, 14.6], [2.51, 11.59, 14.77], [2.52, 9.09, 15.13], [2.52, 6.51, 15.54], [3.77, 2.21, 15.62], [3.77, 13.04, 16.31], [2.52, 4.02, 16.72], [3.78, 10.63, 16.73], [3.78, 8.2, 17.11], [2.51, 1.53, 17.68], [3.79, 5.84, 17.75], [2.52, 12.26, 18.32], [3.79, 3.29, 18.76], [2.52, 9.88, 18.73], [2.53, 7.49, 19.17], [3.78, 0.77, 19.76], [2.53, 5.07, 19.81], [3.79, 11.55, 20.38], [3.79, 9.12, 20.74], [2.52, 2.57, 20.81], [3.8, 6.71, 21.16], [3.79, 4.41, 21.88], [2.52, 0.11, 21.98], [2.53, 10.66, 22.34], [2.53, 8.16, 22.68], [3.79, 2.15, 22.94], [6.32, 8.72, 2.03], [5.06, 1.59, 2.28], [5.06, 4.09, 2.63], [5.05, 6.68, 3.0], [6.32, 10.96, 3.08], [6.32, 0.12, 3.81], [5.05, 9.14, 4.17], [6.32, 2.54, 4.22], [6.32, 4.98, 4.59], [5.05, 11.61, 5.14], [6.31, 7.34, 5.24], [5.05, 0.89, 5.79], [6.31, 9.85, 6.25], [5.05, 3.29, 6.22], [5.04, 5.67, 6.66], [6.31, 12.35, 7.19], [5.04, 8.08, 7.33], [6.31, 1.61, 7.83], [6.31, 4.02, 8.22], [5.04, 10.55, 8.33], [6.31, 6.42, 8.65], [6.3, 8.68, 9.42], [4.96, 13.05, 9.31], [5.04, 2.49, 9.83], [5.03, 4.97, 10.17], [6.31, 10.76, 10.54], [6.31, 6.85, 11.11], [6.31, 1.32, 11.67], [5.03, 8.9, 11.59], [6.3, 3.7, 11.78], [5.01, 12.16, 12.29], [5.03, 5.58, 12.8], [6.3, 10.17, 13.22], [5.04, 2.54, 13.51], [6.31, 7.62, 13.54], [6.31, 0.42, 13.95], [6.3, 4.5, 14.6], [5.04, 11.58, 14.78], [5.04, 9.07, 15.13], [5.04, 6.51, 15.54], [6.3, 2.21, 15.63], [6.3, 13.03, 16.33], [5.04, 4.03, 16.71], [6.31, 10.63, 16.73], [6.31, 8.2, 17.11], [5.04, 1.53, 17.68], [6.32, 5.84, 17.75], [5.04, 12.26, 18.32], [6.31, 3.29, 18.76], [5.05, 9.88, 18.74], [5.05, 7.49, 19.17], [6.31, 0.77, 19.75], [5.06, 5.07, 19.81], [6.32, 11.55, 20.38], [6.32, 9.12, 20.74], [5.05, 2.57, 20.81], [6.32, 6.71, 21.15], [6.32, 4.41, 21.88], [5.05, 0.11, 21.98], [5.06, 10.66, 22.34], [5.06, 8.16, 22.68], [6.32, 2.15, 22.94], [-1.27, 12.72, 10.75]], "top_of_the_easiest_route_A": [[0.0, 7.56, 0.28], [1.26, 2.94, 0.72], [0.0, 10.71, 0.96], [1.26, 5.5, 1.0], [1.26, 12.79, 1.4], [1.26, 6.22, 23.57], [1.26, 12.07, 23.96], [0.0, 4.14, 24.01], [1.26, 9.51, 24.25], [0.0, 0.99, 24.68], [2.53, 7.56, 0.28], [3.79, 2.94, 0.72], [2.53, 10.71, 0.96], [3.79, 5.5, 1.0], [3.79, 12.79, 1.4], [3.79, 6.22, 23.57], [3.79, 12.07, 23.96], [2.53, 4.14, 24.01], [3.79, 9.51, 24.25], [2.53, 0.99, 24.68], [5.06, 7.56, 0.28], [6.32, 2.94, 0.72], [5.06, 10.71, 0.96], [6.32, 5.5, 1.0], [6.32, 12.79, 1.4], [6.32, 6.22, 23.57], [6.32, 12.07, 23.96], [5.06, 4.14, 24.01], [6.32, 9.51, 24.25], [5.06, 0.99, 24.68], [1.26, 8.71, 2.03], [0.0, 1.59, 2.28], [-0.0, 4.09, 2.63], [-0.0, 6.68, 3.0], [1.27, 10.96, 3.07], [1.27, 0.13, 3.8], [-0.0, 9.13, 4.15], [1.26, 2.55, 4.22], [1.25, 4.99, 4.6], [0.0, 11.6, 5.11], [1.25, 7.34, 5.24], [-0.0, 0.91, 5.78], [1.26, 9.85, 6.21], [-0.02, 3.31, 6.22], [-0.02, 5.68, 6.68], [1.29, 12.35, 7.12], [-0.01, 8.1, 7.33], [1.26, 1.63, 7.82], [1.24, 4.05, 8.24], [-0.0, 10.56, 8.28], [1.25, 6.46, 8.68], [1.25, 8.74, 9.41], [0.05, 12.96, 9.07], [-0.05, 2.51, 9.83], [-0.02, 5.0, 10.2], [1.29, 10.97, 10.45], [1.25, 6.93, 11.11], [1.26, 1.12, 11.57], [-0.01, 9.02, 11.56], [1.23, 3.62, 11.75], [0.0, 11.97, 12.41], [-0.01, 5.58, 12.78], [1.26, 10.12, 13.3], [-0.03, 2.51, 13.51], [1.25, 7.6, 13.54], [1.26, 0.39, 13.94], [1.25, 4.48, 14.58], [-0.02, 11.54, 14.83], [-0.01, 9.03, 15.18], [-0.01, 6.49, 15.56], [1.24, 2.2, 15.61], [1.24, 13.03, 16.34], [-0.02, 4.02, 16.7], [1.26, 10.61, 16.76], [1.26, 8.18, 17.14], [-0.02, 1.52, 17.69], [1.25, 5.83, 17.76], [-0.01, 12.25, 18.33], [1.25, 3.29, 18.76], [-0.01, 9.86, 18.76], [-0.0, 7.48, 19.18], [1.25, 0.77, 19.76], [-0.0, 5.06, 19.82], [1.26, 11.55, 20.38], [1.26, 9.11, 20.75], [-0.01, 2.57, 20.81], [1.27, 6.7, 21.16], [1.26, 4.4, 21.88], [-0.01, 0.11, 21.98], [-0.0, 10.65, 22.34], [0.0, 8.16, 22.69], [1.26, 2.15, 22.94], [3.79, 8.72, 2.02], [2.53, 1.59, 2.28], [2.52, 4.1, 2.63], [2.52, 6.68, 3.01], [3.79, 10.96, 3.07], [3.8, 0.13, 3.79], [2.53, 9.13, 4.16], [3.79, 2.56, 4.22], [3.78, 4.99, 4.6], [2.54, 11.61, 5.12], [3.78, 7.34, 5.25], [2.53, 0.92, 5.77], [3.79, 9.86, 6.24], [2.51, 3.31, 6.22], [2.51, 5.69, 6.67], [3.79, 12.38, 7.18], [2.52, 8.1, 7.33], [3.78, 1.62, 7.84], [3.76, 4.06, 8.24], [2.52, 10.59, 8.31], [3.77, 6.47, 8.68], [3.78, 8.77, 9.41], [2.54, 13.03, 9.38], [2.48, 2.48, 9.82], [2.51, 4.99, 10.2], [3.8, 11.06, 10.45], [3.78, 6.95, 11.11], [3.71, 0.99, 11.42], [2.52, 9.02, 11.55], [3.77, 3.58, 11.74], [2.52, 12.1, 12.28], [2.52, 5.55, 12.76], [3.78, 10.15, 13.27], [2.49, 2.48, 13.47], [3.77, 7.63, 13.52], [3.79, 0.4, 13.88], [3.76, 4.48, 14.58], [2.52, 11.57, 14.8], [2.52, 9.05, 15.18], [2.52, 6.49, 15.55], [3.75, 2.2, 15.61], [3.77, 13.04, 16.31], [2.51, 4.02, 16.7], [3.78, 10.62, 16.75], [3.78, 8.19, 17.14], [2.51, 1.52, 17.68], [3.78, 5.82, 17.75], [2.52, 12.25, 18.32], [3.78, 3.29, 18.76], [2.52, 9.87, 18.76], [2.53, 7.48, 19.18], [3.78, 0.77, 19.76], [2.52, 5.06, 19.82], [3.79, 11.55, 20.39], [3.79, 9.11, 20.75], [2.52, 2.57, 20.81], [3.8, 6.7, 21.16], [3.79, 4.4, 21.88], [2.52, 0.11, 21.98], [2.53, 10.66, 22.34], [2.53, 8.16, 22.69], [3.79, 2.15, 22.94], [6.32, 8.71, 2.03], [5.06, 1.59, 2.28], [5.06, 4.1, 2.63], [5.05, 6.69, 3.01], [6.32, 10.96, 3.07], [6.32, 0.13, 3.8], [5.05, 9.14, 4.16], [6.32, 2.55, 4.22], [6.31, 4.99, 4.6], [5.05, 11.61, 5.12], [6.31, 7.34, 5.25], [5.05, 0.92, 5.77], [6.31, 9.85, 6.22], [5.04, 3.31, 6.22], [5.04, 5.69, 6.68], [6.3, 12.36, 7.13], [5.04, 8.1, 7.33], [6.3, 1.63, 7.82], [6.29, 4.05, 8.24], [5.06, 10.6, 8.32], [6.3, 6.46, 8.68], [6.31, 8.75, 9.41], [5.03, 13.06, 9.37], [5.01, 2.5, 9.81], [5.02, 5.0, 10.2], [6.32, 10.98, 10.46], [6.3, 6.93, 11.12], [6.09, 1.29, 11.7], [5.04, 9.03, 11.54], [6.29, 3.69, 11.78], [5.03, 12.11, 12.29], [5.02, 5.58, 12.78], [6.29, 10.12, 13.3], [5.02, 2.54, 13.53], [6.3, 7.61, 13.54], [6.3, 0.39, 13.97], [6.3, 4.5, 14.58], [5.04, 11.57, 14.8], [5.04, 9.04, 15.18], [5.04, 6.49, 15.55], [6.3, 2.2, 15.63], [6.3, 13.02, 16.35], [5.04, 4.02, 16.7], [6.31, 10.61, 16.76], [6.31, 8.18, 17.14], [5.03, 1.52, 17.68], [6.31, 5.82, 17.76], [5.04, 12.25, 18.32], [6.31, 3.29, 18.75], [5.05, 9.87, 18.76], [5.05, 7.48, 19.18], [6.31, 0.76, 19.75], [5.05, 5.06, 19.82], [6.31, 11.55, 20.38], [6.32, 9.11, 20.75], [5.05, 2.57, 20.81], [6.32, 6.7, 21.16], [6.32, 4.4, 21.89], [5.05, 0.11, 21.98], [5.06, 10.66, 22.34], [5.06, 8.16, 22.69], [6.32, 2.15, 22.94], [-0.28, 13.16, 10.93]]}, "run_times": ["search for forms and paths on the learned potential PET-MAD, 12 runs (108 to 217 atoms): 3 to 361 s each on 8 vCPUs (AMD EPYC, Intel Xeon).", "search for forms and paths on the learned potential PET-MAD (217 atoms): 4,882 s on 16 vCPUs (AMD EPYC).", "force constants on the learned potential PET-MAD, from which DFT's optimiser starts, 15 runs (216 to 217 atoms): 61 to 165 s each on 8 vCPUs (AMD EPYC, Intel Xeon).", "r²SCAN relaxations of forms, paths and saddles in the DFT code, 10 runs (216 to 217 atoms): 247 to 820 s each on 16 vCPUs (AMD EPYC, AMD EPYC 9755, Intel Xeon 6975P-C).", "r²SCAN single point, with a search for lower electronic states, in the DFT code, 2 runs (216 atoms): 1,120 to 1,121 s each on 32 vCPUs (Intel Xeon 6975P-C).", "PBEsol stresses of the perfect crystal, for its lattice, in the DFT code (1 atoms): 4 s on 16 vCPUs (AMD EPYC).", "PBEsol single point, with a search for lower electronic states, in the DFT code, 8 runs (108 to 217 atoms): 23 to 60 s each on one H100.", "RPBE stresses of the perfect crystal, for its lattice, in the DFT code (1 atoms): 5 s on 16 vCPUs (AMD EPYC).", "RPBE single point, with a search for lower electronic states, in the DFT code, 8 runs (108 to 217 atoms): 26 to 44 s each on one H100.", "r²SCAN relaxations of forms, paths and saddles in the DFT code, 7 runs (217 atoms): 12 to 86 s each on one H100.", "r²SCAN single point, with a search for lower electronic states, in the DFT code, 17 runs (108 to 217 atoms): 37 to 111 s each on one H100.", "r²SCAN relaxations of forms, paths and saddles in the DFT code, 4 runs (108 to 109 atoms): 211 to 590 s each on 8 vCPUs (AMD EPYC, Intel Xeon).", "r²SCAN single point, with a search for lower electronic states, in the DFT code (108 atoms): 441 s on 16 vCPUs (AMD EPYC).", "PBEsol single point, with a search for lower electronic states, in the DFT code (108 atoms): 281 s on 16 vCPUs (AMD EPYC).", "RPBE single point, with a search for lower electronic states, in the DFT code (108 atoms): 298 s on 16 vCPUs (AMD EPYC)."]}